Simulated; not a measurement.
{"title": "P dissolved in RhSi, between its sites and at its vacancies", "series": ["Light impurities in RhSi, at Rh vacancies", "Light impurities in RhSi, at Si vacancies", "Light impurities in RhSi, between the sites", "P in silicides, at vacancies", "P in silicides, between the sites"], "method": "Plane-wave PAW DFT in VASP 6.6.1, in a neutral periodic cell of the ideal crystal, of fixed size, with no spin–orbit coupling. The supercells have no spin, though PBEsol tested the guest's main structures for a moment. The learned potentials PET-OMat-S 1.0 and PET-MAD-S 1.6 proposed structures and shaped the optimiser's steps, and give none of the values. r²SCAN relaxed them with quicker settings: a coarse 2×2×2 k-mesh, a smearing of 0.2 eV, a cutoff of 400 eV, and softer PAW datasets, some with fewer semicore shells. Those also gave the guest's force constants, by central differences with the host held still. Its final energies are single points at 500 eV, with the recommended or harder datasets, on a 5×5×5 mesh in the coarse mesh's density (Harris's energy), extrapolated from a smearing of 0.1 eV to none. For those each structure was given any symmetry that it had within 0.1 Å, and stretched to those datasets' lattice, which was relaxed at 800 eV. r²SCAN+rVV10, PBEsol and RPBE gave single points at those structures on the coarse mesh, stretched to each one's own lattice (for r²SCAN+rVV10 only to first order, by the pressure), and take r²SCAN's correction for the mesh and its force constants. Each relaxed its own gases and elements.", "search": "Each potential relaxed the guest from starts all over the crystal and within 2.8 Å of each vacancy, and shook the lowest forms. Forms with a neighbour of another element in the vacancy, and the guest at that neighbour's site, were also sought. r²SCAN screened the unlike low ones by single points, and relaxed the likeliest. A lower form can be missed, and the guest meets no other defect or guest. Twenty random cases were searched again, harder and from another seed but with the same potentials. They gave no lower interstitial, and one trap that was 0.04 eV lower. ", "definitions": "A solution energy is that of putting one guest atom in the crystal, in the lowest form found, and is positive where that costs energy. It's static unless it has the zero-point energies, of the guest and the gas alone. At a vacancy the guest may take the empty site or lie beside it, and the removed atom joins its own pure element (face-centred cubic Rh; diamond-cubic Si), so those energies are lower in a crystal that is poor in that element, and the sites are not for one equilibrium. A binding energy is that gained when an interstitial guest meets a vacancy that is already there. A solubility is the guests per host atom in equilibrium with 1 bar of each named gas, for an ideal gas and guests that don't meet. Above about −2 it only says how far the guest's activity must fall for the solution to be dilute, and any compound that the guest forms with the host would cap it. Values at a temperature count the guest's own harmonic vibrations and its equivalent places, but not the host's vibrations, expansion, melting or changes of phase, which can be worth a decade or two. A relaxation volume is the defect's swelling of the crystal at a fixed shape: the rise in the cell's pressure times its volume, over the bulk modulus for an even scaling of the perfect crystal. A free crystal's can differ much where the crystal is anisotropic or its atoms shift under pressure, and a small one even in sign. The strain energy is roughly what the even swelling would release, and hasn't been taken off.", "known_errors": "We found no sound measurement for this sort of guest and host, so these values are unchecked. In tests, a still finer mesh moved solution and binding energies by up to 0.07 eV (6%) in eight cases, harder datasets at 600 eV by up to 0.04 eV (1%) in six, and a self-consistent density moved five solution energies by up to 0.03 eV (1%). Seventeen metals' vacancies were within 3% of a second program's. The fine mesh's own correction can be 0.6 eV (20 to 60%), so the other methods, which borrow it, aren't wholly independent. The cell's size wasn't tested. Relaxation volumes come from the coarse mesh, and were up to 12% off for five interstitials, and probably about 20% for copper's vacancy, though one doubtful test gave 50%.", "doubts": ["Some of these results are doubtful; see the notes after them."], "host": {"name": "RhSi", "structure": "MnP type", "space_group": "Pnma (62)", "r²SCAN lattice constants, Å": [5.548, 3.093, 6.38], "r²SCAN bulk modulus, under a uniform stretch with no relaxation, GPa": 228, "supercell": "96 sites, about 11 Å or more from their images", "formation energy, eV per atom": {"r²SCAN": -0.84, "r²SCAN+rVV10": -0.85, "PBEsol": -0.89, "RPBE": -0.8}, "r²SCAN mean Bader charges, e": {"Rh": -0.83, "Si": 0.83}}, "forms": {"as an interstitial": {"solution energy, eV": {"from P₂ gas": {"static": {"r²SCAN": 1.55, "r²SCAN+rVV10": 1.4, "PBEsol": 1.54, "RPBE": 1.87}, "with zero-point energies": {"r²SCAN": 1.58, "r²SCAN+rVV10": 1.43, "PBEsol": 1.57, "RPBE": 1.91}}, "from PH₃, leaving H₂": {"static": {"r²SCAN": 2.52, "r²SCAN+rVV10": 2.38, "PBEsol": 2.61, "RPBE": 2.68}, "with zero-point energies": {"r²SCAN": 2.34, "r²SCAN+rVV10": 2.19, "PBEsol": 2.44, "RPBE": 2.51}}}, "agreement": "r²SCAN, r²SCAN+rVV10, PBEsol and RPBE put the static solution energy from P₂ gas from 1.40 to 1.87 eV, a spread of 30% of r²SCAN's value.", "log₁₀ of the solubility in this form": {"under P₂": {"100 °C": {"r²SCAN": -25.9, "r²SCAN+rVV10": -23.9, "PBEsol": -25.8, "RPBE": -30.2}, "400 °C": {"r²SCAN": -16.4, "r²SCAN+rVV10": -15.2, "PBEsol": -16.3, "RPBE": -18.7}, "800 °C": {"r²SCAN": -11.8, "r²SCAN+rVV10": -11.1, "PBEsol": -11.8, "RPBE": -13.3}}, "under PH₃ and H₂": {"100 °C": {"r²SCAN": -32.2, "r²SCAN+rVV10": -30.2, "PBEsol": -33.5, "RPBE": -34.4}, "400 °C": {"r²SCAN": -17.4, "r²SCAN+rVV10": -16.3, "PBEsol": -18.1, "RPBE": -18.6}, "800 °C": {"r²SCAN": -10.4, "r²SCAN+rVV10": -9.7, "PBEsol": -10.9, "RPBE": -11.2}}}, "r²SCAN's lowest form": {"form": "The guest is on a site of Si, 0.08 Å from its centre. An atom of Si (3.4 Å from the guest) lies off the sites, or shares one.", "guest's nearest atoms' distances, Å": {"Rh": [2.34, 2.34, 2.39, 2.45, 2.66, 2.66], "Si": [2.64, 2.64]}, "guest's Bader charge, e": -0.1, "guest's Bader volume, Å³": 13.5, "quanta of the guest's vibrations, meV": [32, 40, 45], "relaxation volume, Å³": 14.8, "strain energy of the fixed cell, eV": 0.12, "atoms around the guest (x y z from it, Å)": "Rh 0.91 1.57 -1.47; Rh 0.91 -1.57 -1.47; Rh -1.79 0.00 1.59; Rh 0.93 0.00 2.26; Si 1.97 1.58 0.78; Si 1.97 -1.58 0.78; Rh -1.84 1.68 -0.92; Rh -1.84 -1.68 -0.92; Si -0.05 3.16 0.04; Si -0.05 -3.16 0.04; Si -3.37 0.00 -0.29"}, "other low forms": [{"static energy over that form, eV": {"r²SCAN": 0.01, "r²SCAN+rVV10": 0.01, "PBEsol": -0.02, "RPBE": -0.01}, "in r²SCAN": {"form": "The guest is on a site of Si, 0.07 Å from its centre. An atom of Si (4.2 Å from the guest) lies off the sites, or shares one.", "guest's nearest atoms' distances, Å": {"Rh": [2.34, 2.39, 2.4, 2.45, 2.46, 2.5], "Si": [2.6, 2.77]}, "guest's Bader charge, e": -0.09, "guest's Bader volume, Å³": 13.1, "quanta of the guest's vibrations, meV": [35, 40, 44], "relaxation volume, Å³": 14.6, "strain energy of the fixed cell, eV": 0.11, "atoms around the guest (x y z from it, Å)": "Rh 1.03 -1.51 -1.47; Rh -1.69 -0.02 1.69; Rh 1.02 1.56 -1.52; Rh -1.71 -1.53 -0.87; Rh -1.72 1.53 -0.87; Rh 1.05 -0.13 2.26; Si 1.97 1.58 0.63; Si 2.09 -1.65 0.76; Si 0.01 -3.09 0.07; Si 0.00 3.15 0.03"}}, {"static energy over that form, eV": {"r²SCAN": 0.14, "r²SCAN+rVV10": 0.14, "PBEsol": 0.11, "RPBE": 0.11}, "in r²SCAN": {"form": "The guest is on a site of Si, 0.21 Å from its centre. An atom of Si (2.4 Å from the guest) lies off the sites, or shares one.", "guest's nearest atoms' distances, Å": {"Rh": [2.33, 2.36, 2.36, 2.45, 2.45, 2.52], "Si": [2.43]}, "guest's Bader charge, e": -0.09, "guest's Bader volume, Å³": 12.9, "quanta of the guest's vibrations, meV": [37, 40, 45], "relaxation volume, Å³": 14.9, "strain energy of the fixed cell, eV": 0.12, "atoms around the guest (x y z from it, Å)": "Rh 1.54 0.00 -1.74; Rh 1.56 -1.57 0.82; Rh 1.56 1.57 0.82; Si -2.43 0.00 0.20; Rh -1.19 1.63 1.38; Rh -1.19 -1.63 1.38; Rh -1.26 0.00 -2.19; Si -2.23 -1.89 -1.03; Si -2.23 1.89 -1.03; Si -0.15 3.20 -0.13; Si -0.15 -3.20 -0.13"}}]}, "at the Rh vacancy": {"lone vacancy's formation energy, eV": {"r²SCAN": 2.95, "r²SCAN+rVV10": 3.01, "PBEsol": 2.87, "RPBE": 2.73}, "solution energy, with the making of the vacancy, eV": {"from P₂ gas": {"static": {"r²SCAN": 2.16, "r²SCAN+rVV10": 1.96, "PBEsol": 1.73, "RPBE": 2.26}, "with zero-point energies": {"r²SCAN": 2.2, "r²SCAN+rVV10": 2.0, "PBEsol": 1.77, "RPBE": 2.3}}, "from PH₃, leaving H₂": {"static": {"r²SCAN": 3.13, "r²SCAN+rVV10": 2.94, "PBEsol": 2.8, "RPBE": 3.06}, "with zero-point energies": {"r²SCAN": 2.95, "r²SCAN+rVV10": 2.76, "PBEsol": 2.63, "RPBE": 2.9}}}, "binding energy, eV": {"static": {"r²SCAN": 2.34, "r²SCAN+rVV10": 2.45, "PBEsol": 2.68, "RPBE": 2.34}, "with zero-point energies": {"r²SCAN": 2.34, "r²SCAN+rVV10": 2.45, "PBEsol": 2.68, "RPBE": 2.34}}, "agreement": "r²SCAN, r²SCAN+rVV10, PBEsol and RPBE put the static binding energy from 2.34 to 2.68 eV, a spread of 15% of r²SCAN's value.", "log₁₀ of the vacancies per host atom that would trap half of the guests": {"100 °C": {"r²SCAN": -31.8, "r²SCAN+rVV10": -33.2, "PBEsol": -36.4, "RPBE": -31.8}, "400 °C": {"r²SCAN": -17.7, "r²SCAN+rVV10": -18.5, "PBEsol": -20.2, "RPBE": -17.6}, "800 °C": {"r²SCAN": -11.1, "r²SCAN+rVV10": -11.6, "PBEsol": -12.7, "RPBE": -11.1}}, "in r²SCAN": {"form": "The guest is on a site of Si, 0.12 Å from its centre. An atom of Si (2.6 Å from the guest) stands on a site of Rh.", "guest's nearest atoms' distances, Å": {"Rh": [2.32, 2.35, 2.38, 2.43, 2.51], "Si": [2.6, 2.62, 2.71]}, "guest's Bader charge, e": -0.15, "guest's Bader volume, Å³": 13.5, "quanta of the guest's vibrations, meV": [34, 41, 46], "relaxation volume, Å³": 1.8, "strain energy of the fixed cell, eV": 0.0, "atoms around the guest (x y z from it, Å)": "Rh 0.94 -1.49 1.51; Rh 0.85 1.66 1.43; Rh -1.81 0.15 -1.54; Rh 0.92 0.07 -2.24; Rh -1.81 -1.48 0.92; Si 1.99 -1.50 -0.75; Si -1.72 1.81 0.79; Si 1.99 1.66 -0.77; Si -0.07 -3.07 0.00; Si 0.06 3.35 -0.05"}}, "at the Si vacancy": {"lone vacancy's formation energy, eV": {"r²SCAN": 3.05, "r²SCAN+rVV10": 3.2, "PBEsol": 3.27, "RPBE": 2.77}, "solution energy, with the making of the vacancy, eV": {"from P₂ gas": {"static": {"r²SCAN": -0.78, "r²SCAN+rVV10": -0.95, "PBEsol": -0.89, "RPBE": -0.39}, "with zero-point energies": {"r²SCAN": -0.75, "r²SCAN+rVV10": -0.92, "PBEsol": -0.86, "RPBE": -0.36}}, "from PH₃, leaving H₂": {"static": {"r²SCAN": 0.19, "r²SCAN+rVV10": 0.03, "PBEsol": 0.18, "RPBE": 0.41}, "with zero-point energies": {"r²SCAN": 0.01, "r²SCAN+rVV10": -0.15, "PBEsol": 0.0, "RPBE": 0.24}}}, "binding energy, eV": {"static": {"r²SCAN": 5.38, "r²SCAN+rVV10": 5.55, "PBEsol": 5.71, "RPBE": 5.04}, "with zero-point energies": {"r²SCAN": 5.38, "r²SCAN+rVV10": 5.55, "PBEsol": 5.71, "RPBE": 5.04}}, "agreement": "r²SCAN, r²SCAN+rVV10, PBEsol and RPBE put the static binding energy from 5.04 to 5.71 eV, a spread of 12% of r²SCAN's value.", "log₁₀ of the vacancies per host atom that would trap half of the guests": {"100 °C": {"r²SCAN": -72.6, "r²SCAN+rVV10": -74.8, "PBEsol": -77.0, "RPBE": -67.9}, "400 °C": {"r²SCAN": -40.1, "r²SCAN+rVV10": -41.4, "PBEsol": -42.6, "RPBE": -37.5}, "800 °C": {"r²SCAN": -25.1, "r²SCAN+rVV10": -25.9, "PBEsol": -26.6, "RPBE": -23.4}}, "in r²SCAN": {"form": "The guest is on a site of Si, 0.02 Å from its centre.", "guest's nearest atoms' distances, Å": {"Rh": [2.36, 2.36, 2.41, 2.46, 2.49, 2.49], "Si": [2.69, 2.69]}, "guest's Bader charge, e": -0.08, "guest's Bader volume, Å³": 13.2, "quanta of the guest's vibrations, meV": [35, 40, 43], "relaxation volume, Å³": -0.1, "strain energy of the fixed cell, eV": 0.0, "atoms around the guest (x y z from it, Å)": "Rh -1.00 1.54 1.48; Rh -1.00 -1.54 1.48; Rh 1.75 0.00 -1.66; Rh -1.00 0.00 -2.25; Rh 1.75 1.53 0.90; Rh 1.75 -1.53 0.90; Si -2.04 -1.57 -0.76; Si -2.04 1.57 -0.76; Si 0.00 -3.13 -0.02; Si 0.00 3.13 -0.02"}}}, "notes_on_the_results": {"doubts": ["In the lowest interstitial at least one of the host's atoms has left its own site, which may take a high barrier. The values assume that such an atom stays near, though it may go off altogether and leave the guest with a vacancy. By the quicker settings, the guest in the undisturbed crystal lies about 0.8 eV higher, and would have a higher solution energy, a stronger binding to vacancies and perhaps a lower barrier, by up to that much."]}, "run_times": ["a perfect crystal, relaxed in r²SCAN in VASP, 4 runs (1 to 8 atoms): 74 to 798 s each on 32 vCPUs (AMD EPYC, Intel Xeon).", "a perfect crystal, relaxed in PBEsol in VASP, 3 runs (1 to 8 atoms): 35 to 871 s each on 32 vCPUs (AMD EPYC).", "a perfect crystal, relaxed in RPBE in VASP, 3 runs (1 to 8 atoms): 33 to 581 s each on 32 vCPUs (AMD EPYC, Intel Xeon).", "a perfect crystal, relaxed in r²SCAN+rVV10 in VASP, 3 runs (1 to 8 atoms): 77 to 952 s each on 32 vCPUs (AMD EPYC).", "a reference gas, relaxed in r²SCAN in VASP, with its vibrations, 3 runs (2 to 4 atoms): 186 to 377 s each on 16 vCPUs (AMD EPYC).", "a reference gas, relaxed in PBEsol in VASP, with its vibrations, 3 runs (2 to 4 atoms): 65 to 195 s each on 16 vCPUs (AMD EPYC, Intel Xeon).", "a reference gas, relaxed in RPBE in VASP, with its vibrations, 3 runs (2 to 4 atoms): 90 to 153 s each on 16 vCPUs (AMD EPYC).", "a reference gas, relaxed in r²SCAN+rVV10 in VASP, with its vibrations, 3 runs (2 to 4 atoms): 446 to 859 s each on 16 vCPUs (AMD EPYC).", "single points in r²SCAN and r²SCAN+rVV10 in VASP, with Bader charges by critic2, and r²SCAN's levels on the fine mesh, 14 runs (95 to 97 atoms): 2,313 to 6,891 s each on 32 vCPUs (AMD EPYC, Intel Xeon).", "a PBEsol single point in VASP, on the coarse mesh, 14 runs (95 to 97 atoms): 352 to 668 s each on 16 vCPUs (AMD EPYC, Intel Xeon).", "a RPBE single point in VASP, on the coarse mesh, 14 runs (95 to 97 atoms): 444 to 799 s each on 16 vCPUs (AMD EPYC, Intel Xeon).", "a search for forms and paths with the learned potential PET-OMat-S 1.0, which only proposes structures (97 atoms): 666 s on 8 vCPUs (Intel Xeon).", "a search for forms and paths with the learned potential PET-MAD-S 1.6, which only proposes structures (97 atoms): 1,008 s on 8 vCPUs (Intel Xeon).", "the choice of the next runs, with any further paths from the learned potential PET-OMat-S 1.0, 16 runs: 2 to 152 s each on 4 vCPUs (AMD EPYC, Intel Xeon).", "a r²SCAN single point in VASP, to screen a proposed structure, 94 runs (95 to 97 atoms): 255 to 919 s each on 16 vCPUs (AMD EPYC, Intel Xeon).", "a r²SCAN relaxation in VASP, with the guest's force constants, 18 runs (96 to 97 atoms): 911 to 1,874 s each on 32 vCPUs (AMD EPYC, Intel Xeon).", "a r²SCAN search for a saddle in VASP, with the guest's force constants and a descent to its ends, 12 runs (97 atoms): 1,888 to 6,658 s each on 32 vCPUs (AMD EPYC, Intel Xeon).", "PBEsol single points in VASP, with and without spin, 4 runs (96 to 97 atoms): 1,247 to 1,577 s each on 16 vCPUs (AMD EPYC, Intel Xeon).", "a search for single sites' forms with the learned potential PET-MAD-S 1.6, which only proposes structures, 2 runs (95 atoms): 319 to 357 s each on 4 vCPUs (AMD EPYC).", "a search for single sites' forms with the learned potential PET-OMat-S 1.0, which only proposes structures, 2 runs (95 atoms): 219 to 347 s each on 4 vCPUs (AMD EPYC).", "a r²SCAN relaxation in VASP, 2 runs (95 atoms): 449 to 1,461 s each on 32 vCPUs (AMD EPYC, Intel Xeon).", "a search for the guest's forms at a vacancy with the learned potential PET-OMat-S 1.0, which only proposes structures, 4 runs (96 atoms): 134 to 209 s each on 8 vCPUs (AMD EPYC, Intel Xeon).", "a search for the guest's forms at a vacancy with the learned potential PET-MAD-S 1.6, which only proposes structures, 2 runs (96 atoms): 213 to 338 s each on 8 vCPUs (AMD EPYC)."]}